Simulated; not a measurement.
{"property": "nucleation of a metal on a surface: a small cluster, flat against heaped", "metal": "Mo", "atoms": 2, "substrate": "Al(111)", "series": ["Mo clusters on Al(111), by the number of atoms", "Clusters of 2 atoms on Al(111), by the metal", "Clusters of 2 Mo atoms, by the substrate"], "slab": "The slab was cut from the bulk crystal, and its lowest 32 atoms are held. Its cell has 64 atoms.", "method": "Plane-wave PAW DFT, with a dipole correction, a 3×3 k-mesh and 0.15 eV of Gaussian smearing, from which the energies are extrapolated to none. r²SCAN+rVV10 (cutoff 450 eV) chose the structures. RPBE (420 eV) and PBEsol (420 eV) relaxed those again wherever they give a value, with no wider search. Each of these has its own lattice constant. In the DFT code each final energy had a search for lower electronic states with collinear spins, which doesn't try every magnetic order. There is no spin–orbit, zero-point or thermal term, and no vibrations were calculated. The free atom is in each method's lowest state, which needn't be the real atom's.", "search": "The learned potentials PET-MAD-S v1.6.0 and PET-OMat-S v1.0.0 (with D3) relaxed 200 random, grown and altered starts, and any that split or came within 4.3 Å of its periodic image was dropped. r²SCAN+rVV10 at 450 eV on a 2×2 k-mesh shifted off Γ began to relax 5 of their low structures, and went on with 4, of which 3 had the full settings. A potential also chose some of the relaxations' steps, but every structure here ends on DFT's own forces (at most 0.06 eV/Å, or 0.08 in the other relaxed methods).", "definitions": "A cluster is heaped if an atom sits on top of others, or stands over 1.2 Å above one and clearly further from the slab, so an upright one counts. Any other is called flat, and can be tilted, puckered or even three-dimensional. Either may be a saddle. One under which a bond of the slab has parted counts apart, as reacted. Reactions, alloying and defects weren't searched for. But for their difference, the energies are of the lower of flat and heaped, and a positive binding is a gain.", "known_errors": "This method missed our own marks against measurements. In r²SCAN+rVV10, dimers' binding on metals had a median error of 47% (0.09 eV; always guessing the measured median gives 34%), too strong in 6 of 14, with the right sign in 10 of 11 changes over 0.1 eV. Lone atoms' binding, nearly all on metals, had a median error of 26% (0.53 eV; always guessing the measured median gives 15%), too strong in 21 of 26, with the right sign in 48 of 62 changes over 0.1 eV. Whether the flat cluster of six is the lower gave the observed wetting in 50 of 59 pairs, and wrongly said 'wets' in 9 and 'does not wet' in 0, while guessing that metals alone are wetted gets 50. No nitride, silica or passivated face was among these. A search of twice the effort from another seed, on 25 random pairs of this sort, ended over 0.1 eV lower for 8 of 129 structures and as much higher for 1 (by at most 1.2 eV, or 11% of that one's binding against free atoms). It found 6 forms that the first hadn't, and missed 3. With a denser mesh (and a metal one layer thicker) or a wider sheet, the binding per atom of 12 clusters of four against free atoms moved by at most 0.09 eV (2%). Heaped less flat moved by at most 0.11 eV (10% of its mean size), but for one case whose new search missed the lowest heap, by 2.0 eV.", "doubts": ["Some of these results are doubtful; see the notes after them."], "energies_eV": {"binding per atom, against lone adatoms": {"r²SCAN+rVV10": 0.87, "RPBE": 0.9, "PBEsol": 1.04}, "binding of the last atom, against a lone adatom": {"r²SCAN+rVV10": 1.74, "RPBE": 1.81, "PBEsol": 2.07}, "energy per atom over the bulk metal": {"r²SCAN+rVV10": 2.53, "RPBE": 2.09, "PBEsol": 2.43}, "binding per atom, against free atoms": {"r²SCAN+rVV10": 3.46, "RPBE": 3.56, "PBEsol": 4.69}}, "agreement_on_the_sign": {"binding per atom, against lone adatoms": "all 3 methods agree"}, "forms_not_found": {"heaped": "The potentials' search gave no heaped structure, so DFT tried none."}, "reacted_over_the_lowest_intact_in_r²SCAN+rVV10_eV": -0.06, "structures_in_r²SCAN+rVV10": {"surface_cell_ang": [[11.28, 0.0], [5.64, 9.77]], "flat": {"shape": "a line", "raised_atoms": 0, "distances_between_neighbours_ang": [2.17], "each_atom's_nearest_in_the_slab_ang": ["Al 2.56, Al 2.60, Al 2.80, Al 2.84", "Al 2.50, Al 2.62, Al 2.79, Al 2.81"], "heights_over_the_clean_slab's_highest_atom_but_H_ang": [1.88, 1.84], "largest_move_of_a_slab_atom_but_H_ang": 0.53, "atoms'_Hirshfeld_moments_muB": [1.0, -0.8], "moment_of_the_cell_muB": 0.2, "work_function_eV": 3.85, "binding_within_the_cluster_lifted_off_and_frozen_eV": 2.39, "binding_of_that_frozen_cluster_to_the_slab_eV": 4.53, "distance_to_its_periodic_image_ang": 9.4, "atoms_from_its_middle_ang": ["Mo -0.95 0.52 0.02", "Mo 0.95 -0.52 -0.02"], "nearest_slab_atoms_ang": ["Al 0.30 0.48 -2.21", "Al -2.64 0.29 -1.94", "Al 1.68 -2.18 -1.90", "Al 3.03 0.35 -1.67", "Al -1.13 2.77 -1.66", "Al -1.06 -1.97 -1.35"]}, "reacted": {"shape": "a line", "distances_between_neighbours_ang": [2.21], "each_atom's_nearest_in_the_slab_ang": ["Al 2.49, Al 2.66, Al 2.66, Al 2.80, Al 2.80", "Al 2.54, Al 2.66, Al 2.66, Al 2.85, Al 2.85"], "heights_over_the_clean_slab's_highest_atom_but_H_ang": [1.78, 1.83], "slab_bonds_parted": {"Al–Al": 2}, "largest_move_of_a_slab_atom_but_H_ang": 1.02, "atoms'_Hirshfeld_moments_muB": [-0.3, 0.3], "moment_of_the_cell_muB": 0.1, "work_function_eV": 3.94, "distance_to_its_periodic_image_ang": 9.4, "atoms_from_its_middle_ang": ["Mo 0.96 -0.55 -0.02", "Mo -0.96 0.55 0.02"], "nearest_slab_atoms_ang": ["Al 0.01 -0.01 -2.26", "Al -2.80 -0.05 -1.80", "Al -1.35 2.45 -1.80", "Al 1.45 -2.49 -1.78", "Al 2.88 0.00 -1.78", "Al 1.27 2.11 -0.84", "Al -1.19 -2.15 -0.85"]}}, "lone_adatom": {"binding_against_the_free_atom_eV": {"r²SCAN+rVV10": 2.59, "RPBE": 2.66, "PBEsol": 3.65}, "in_r²SCAN+rVV10": {"each_atom's_nearest_in_the_slab_ang": ["Al 2.50, Al 2.50, Al 2.71, Al 2.81"], "heights_over_the_clean_slab's_highest_atom_but_H_ang": [1.76], "largest_move_of_a_slab_atom_but_H_ang": 0.34, "atoms'_Hirshfeld_moments_muB": [2.8], "moment_of_the_cell_muB": 2.9, "work_function_eV": 3.83}}, "free_atom's_unpaired_electrons": {"r²SCAN+rVV10": 6.0, "RPBE": 6.0, "PBEsol": 6.0}, "bulk_metal_cohesive_energy_eV": {"r²SCAN+rVV10": 5.99, "RPBE": 5.65, "PBEsol": 7.12}, "clean_slab_in_r²SCAN+rVV10": {"work_function_eV": 4.14}, "notes_on_the_results": {"doubts": ["With 2 Mo a reacted structure lies lower in r²SCAN+rVV10, so the intact ones that the energies use are only metastable."]}, "run_times": ["search for a cluster's structures on the learned potential PET-MAD-S v1.6.0, 2 runs (65 to 66 atoms): 144 to 565 s each on 8 vCPUs (AMD EPYC, Intel Xeon).", "search for a cluster's structures on the learned potential PET-OMat-S v1.0.0, 2 runs (65 to 66 atoms): 89 to 363 s each on 8 vCPUs (AMD EPYC, Intel Xeon).", "r²SCAN+rVV10 points of a first look at a cluster (first steps chosen on PET-MAD-S v1.6.0, corrected to them), in the DFT code, 5 runs (65 to 66 atoms): 115 to 351 s each on 8 vCPUs (AMD EPYC, Intel Xeon).", "r²SCAN+rVV10 points of a first look at a cluster (first steps chosen on PET-OMat-S v1.0.0, corrected to them), in the DFT code, 5 runs (65 to 66 atoms): 105 to 364 s each on 8 vCPUs (AMD EPYC, Intel Xeon).", "r²SCAN+rVV10 points that relax a cluster (first steps chosen on PET-OMat-S v1.0.0, corrected to them), in the DFT code, 2 runs (65 to 66 atoms): 219 to 328 s each on 8 vCPUs (Intel Xeon).", "r²SCAN+rVV10 points that relax a cluster, with the search for lower states (first steps chosen on PET-MAD-S v1.6.0, corrected to them), in the DFT code, 2 runs (65 to 66 atoms): 275 to 675 s each on 16 vCPUs (Intel Xeon).", "r²SCAN+rVV10 points that relax a cluster, with the search for lower states (first steps chosen on PET-OMat-S v1.0.0, corrected to them), in the DFT code, 2 runs (66 atoms): 468 to 562 s each on 16 vCPUs (AMD EPYC, Intel Xeon).", "RPBE points that relax a cluster, with the search for lower states (first steps chosen on PET-MAD-S v1.6.0, corrected to them), in the DFT code, 2 runs (65 to 66 atoms): 129 to 222 s each on 16 vCPUs (AMD EPYC, Intel Xeon).", "PBEsol points that relax a cluster, with the search for lower states (first steps chosen on PET-MAD-S v1.6.0, corrected to them), in the DFT code, 2 runs (65 to 66 atoms): 225 to 273 s each on 16 vCPUs (AMD EPYC, Intel Xeon).", "r²SCAN+rVV10 single points of a cluster lifted off its slab, with the search for lower states, in the DFT code (2 atoms): 277 s on 8 vCPUs (Intel Xeon).", "r²SCAN+rVV10 relaxation of a bulk metal in the DFT code, 2 runs (1 atoms): 7 to 9 s each on 8 vCPUs (AMD EPYC).", "r²SCAN+rVV10 relaxation of a clean slab (64 atoms): 83 s on 16 vCPUs (AMD EPYC).", "test of whether clusters break a slab's bonds, on the learned potential PET-MAD-S v1.6.0 (68 atoms): 176 s on 4 vCPUs (AMD EPYC).", "test of whether clusters break a slab's bonds, on the learned potential PET-OMat-S v1.0.0 (68 atoms): 64 s on 4 vCPUs (AMD EPYC).", "r²SCAN+rVV10 points that relax a cluster (first steps chosen on PET-MAD-S v1.6.0, corrected to them), in the DFT code (65 atoms): 323 s on 8 vCPUs (Intel Xeon).", "RPBE relaxation of a bulk metal in the DFT code, 2 runs (1 atoms): 6 to 7 s each on 8 vCPUs (AMD EPYC).", "RPBE relaxation of a clean slab, 2 runs (64 atoms): 8 to 51 s each on 16 vCPUs (AMD EPYC).", "PBEsol relaxation of a bulk metal in the DFT code, 2 runs (1 atoms): 5 to 7 s each on 8 vCPUs (AMD EPYC).", "PBEsol relaxation of a clean slab, 2 runs (64 atoms): 7 to 42 s each on 16 vCPUs (AMD EPYC).", "r²SCAN+rVV10 single point of a clean slab, with the search for lower states, in the DFT code (64 atoms): 96 s on 16 vCPUs (AMD EPYC).", "r²SCAN+rVV10 states of a free atom in the DFT code (1 atoms): 25 s on 8 vCPUs (AMD EPYC).", "RPBE single point of a clean slab, with the search for lower states, in the DFT code (64 atoms): 65 s on 16 vCPUs (AMD EPYC).", "RPBE states of a free atom in the DFT code (1 atoms): 9 s on 8 vCPUs (AMD EPYC).", "PBEsol single point of a clean slab, with the search for lower states, in the DFT code (64 atoms): 65 s on 16 vCPUs (AMD EPYC).", "PBEsol states of a free atom in the DFT code (1 atoms): 10 s on 8 vCPUs (AMD EPYC)."]}